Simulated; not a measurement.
{"series": "Adsorption of single atoms on hydroxylated tetragonal SrTiO₃(001), SrO-ended, with 3.3 OH that bridge two Sr and 3.3 lattice OH per nm²", "what_changes": "the element", "about": "These values are gathered from the members' own records, and the series may have further members that aren't given here. A pair of members is compared in the methods that have both. The methods disagree on it if two put it in opposite orders, each by more than any stated margin, and it's otherwise too close to tell if one is within that margin. Signs are counted likewise. A percentage is null where the mean size is within the margin. Agreement between methods doesn't show that they're right.", "quantities": [{"quantity": "adsorption energy, in eV", "methods_and_checks": ["Plane-wave PAW DFT, with one adsorbate in a periodic slab's cell. A learned potential proposed the poses, r²SCAN+rVV10 relaxed the best, and the other functionals took its lowest structure, which they relaxed again on metals and left as it was elsewhere, so another form may be lower in them. Each value is for the lowest structure found in which the adsorbate stays whole, counted from the clean slab and the free adsorbate, and is negative for binding. A member that reacted in every start, or in effect in its lowest structure, is missing. Reactions weren't searched for and no barrier was calculated, so a member with no remark on a lower product may be only metastable too. Members can also differ in their cell, as each one's coverage shows, and unlike surfaces in their slab's thickness and in how fully they're ended."], "members": [{"member": "H", "note": "0.8 per nm²; H bonded to the surface's O at 0.98 Å, reaching below the outermost atoms; counted from a metastable form of the clean slab; on a denser k-mesh than usual; this state may have a partly filled band, so its energy may depend more than usual on the coverage; its class is unchecked against measurements; its own record has a doubt", "r²SCAN+rVV10": -2.56, "rev-vdW-DF2": -2.7, "RPBE-D3": -2.55}, {"member": "N", "note": "0.8 per nm²; N bonded to the surface's Ti at 1.98 Å, with 1 Ti–O bond of the slab opened, reaching below the outermost atoms; counted from a metastable form of the clean slab; its class is unchecked against measurements", "r²SCAN+rVV10": -1.79, "rev-vdW-DF2": -2.2, "RPBE-D3": -1.97, "HSE06-D3": -1.83, "ωB97M-V": -1.53}, {"member": "O", "note": "0.8 per nm²; O bonded to the surface's Sr at 2.45 Å, with 1 Sr–O bond of the slab opened, reaching below the outermost atoms; counted from a metastable form of the clean slab; its class is unchecked against measurements", "r²SCAN+rVV10": -2.62, "rev-vdW-DF2": -2.95, "RPBE-D3": -2.58, "HSE06-D3": -2.4, "ωB97M-V": -2.46}, {"member": "F", "note": "0.8 per nm²; F bonded to the surface's Sr at 2.43 Å, hydrogen-bonded, with 1 Sr–O bond of the slab opened; counted from a metastable form of the clean slab; its class is unchecked against measurements", "r²SCAN+rVV10": -3.05, "rev-vdW-DF2": -3.21, "RPBE-D3": -2.92, "HSE06-D3": -2.65, "ωB97M-V": -2.58}, {"member": "Cl", "note": "0.8 per nm²; Cl bonded to the surface's Sr at 2.89 Å, with 1 Sr–O bond of the slab opened; counted from a metastable form of the clean slab; its class is unchecked against measurements", "r²SCAN+rVV10": -1.86, "rev-vdW-DF2": -1.8, "RPBE-D3": -1.7, "HSE06-D3": -1.67, "ωB97M-V": -1.41}], "agreement": {"margin": 0.05, "all methods": {"on_each_member's_sign": {"agree": 5, "disagree": 0}, "on_each_pair's_order": {"agree": 8, "disagree": 1, "too_close_to_tell": 1}}, "rev-vdW-DF2 against r²SCAN+rVV10": {"on_each_member's_sign": {"agree": 5, "disagree": 0}, "on_each_pair's_order": {"agree": 9, "disagree": 1}, "mean_difference": -0.196, "mean_absolute_difference_as_percent_of_the_mean_size": 9.3, "mean_absolute_difference_in_changes_between_members_as_percent_of_their_mean_size": 34.5}, "RPBE-D3 against r²SCAN+rVV10": {"on_each_member's_sign": {"agree": 5, "disagree": 0}, "on_each_pair's_order": {"agree": 8, "disagree": 1, "too_close_to_tell": 1}, "mean_difference": 0.032, "mean_absolute_difference_as_percent_of_the_mean_size": 4.4, "mean_absolute_difference_in_changes_between_members_as_percent_of_their_mean_size": 24.4}, "HSE06-D3 against r²SCAN+rVV10": {"on_each_member's_sign": {"agree": 4, "disagree": 0}, "on_each_pair's_order": {"agree": 5, "disagree": 1}, "mean_difference": 0.193, "mean_absolute_difference_as_percent_of_the_mean_size": 9.1, "mean_absolute_difference_in_changes_between_members_as_percent_of_their_mean_size": 29.7}, "ωB97M-V against r²SCAN+rVV10": {"on_each_member's_sign": {"agree": 4, "disagree": 0}, "on_each_pair's_order": {"agree": 5, "disagree": 1}, "mean_difference": 0.335, "mean_absolute_difference_as_percent_of_the_mean_size": 14.4, "mean_absolute_difference_in_changes_between_members_as_percent_of_their_mean_size": 24.7}}}]}